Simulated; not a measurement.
{"property": "local vibrational modes of a defect", "host": "zircon, ZrSiO₄", "formula": "ZrSiO4", "defect": "a vacancy of O paired with an interstitial H", "symbol": "v_O–H_i", "charge": "+1", "space_group_of_the_host": "I4_1/amd", "series": ["Local modes of an interstitial H paired with another defect, in zircon, ZrSiO₄", "Local modes of v_O–H_i in zircon, ZrSiO₄, by charge", "Local modes of v_O–H_i(+1) across hosts"], "method": "Every value is calculated by DFT, and not measured, in the plane-wave PAW program VASP 6.6.1, and is in the meta-GGA r²SCAN unless it's under another method's name. The cell has 96 sites, on the lattice of r²SCAN in our DFT code, with one mean-value k-point, a cutoff of 500 eV and the PAW files H_GW, O_GW_new, Si and Zr_sv_GW. Its charge has a uniform background, and its forces no correction for that. Each run began with a rough one in PBEsol, from neutral atoms, whose mismatch in charge can set off a BRMIX warning there. The form and spin that it starts from were the lowest at this charge in HSE06, in a search of many sites, shapes and spins in our DFT code, on an earlier build, in which this charge is stable for some Fermi levels. That leaves out states whose carrier spreads into the host's bands. Such a search misses a lower form in about 4% of cases. r²SCAN relaxed that start, and moved the light atom (H#1) by ±0.02 Å along three axes. The other force constants began as the perfect supercell's in r²SCAN, with guessed springs for new bonds. Those that a local mode needs were then calculated, by further moves along it, until at least 95% of it lay along calculated moves. That analysis is by our own code. To compare methods, the screened hybrid HSE06 and the GGAs PBEsol and RPBE were each set to relax the defect in that cell, and to move it there along the highest of those modes, up to three (only the highest of a degenerate set), allowing for a small change in their shape. All keep that one lattice. Each method's own would change its values. A stretch's anharmonic levels solve Schrödinger's equation on r²SCAN's curve along that mode alone. That leaves out its coupling to bends, rotation and the neighbours' own motion, which matters most for H between two atoms or in a strong hydrogen bond. There is no dispersion term, spin–orbit coupling, temperature or zero-point expansion of the lattice.", "lab_check": "For modes of H, r²SCAN passed a check against 43 measured lines, mostly stretches, in Si, Ge, III–V and II–VI compounds and oxides. Taking the anharmonic fundamental where one is given, it was 3.3% off on average and 12% at worst, and its changes between defects in one host were 15% off, with the right sign in all 61 that were over 3%. Ten of those stretches have only a harmonic value, which was 5% too high on average. With the same anharmonic shifts, HSE06 was about 4% off (mostly too high), PBEsol 6% (mostly too low) and RPBE 3%. Over both H and heavier atoms, 45 isotope shifts were 4.6% off. Most of the measured lines were read in abstracts, reviews and tables, and no mode in a gap of the host's bands was among them.", "known_error": "In 95 defects in oxides, nitrides and other crystals with wide gaps, a cell of about twice this size changed local modes by 0.5% on average and 2.6% at most, but for one that relaxed otherwise. A 2×2×2 k-mesh changed those of about 120 defects by 0.2% on average and 3% at most. Harder PAW files at 950 eV changed 115 defects' modes by 0.5% on average and 7% at most. Moving every atom changed three defects' by at most 0.2%. A mode near a band's edge can count as local in one cell and not in another, and one can be missed if it's weakly localised, above all in a gap, or if it lies mostly on a displaced neighbour. Under 1,000 cm⁻¹ HSE06's values, which come from its forces, are now and then rough. ", "definitions": "A local mode here lies outside the perfect crystal's phonon bands (over 1% above their top, or in a gap and 2.5% clear of them), and has at least 30% of its kinetic energy on the light atoms and their neighbours. The defect's other atoms may have modes of their own, which are given apart, and only where they were calculated and lie over 2% above the bands. The point group is that of the atoms within about 3 Å of the defect, to 0.05 Å. Modes that it makes degenerate are given as one, at their mean, since the cell's shape and its k-points can split them, and can lower the point group too. Wavenumbers are harmonic unless they're called anharmonic, and are for each element's commonest isotope. Whether a mode shows in infrared absorption or Raman scattering isn't calculated. A light atom's force constants and own wavenumbers are with every other atom held, along its three principal axes, and aren't lines of a spectrum. Its quartiles are those of the wavenumbers among which its kinetic energy along that axis is shared once all atoms move. Inside the host's bands these are rough, since they rest mostly on the perfect crystal's force constants, and are no sharp lines. A small v is a vacancy.", "notes": ["In the search the H simply filled the vacancy's site, so this is substitutional H."], "structure_in_r²SCAN": {"shape": "One H lies on a 3-fold site of O, with 1 Si at 1.52 Å.", "point_group": "Cs", "atoms_Å": {"H#1": "0.000 0.000 0.000", "Si#2": "0.000 1.241 0.885", "Zr#3": "-0.001 -2.239 -0.626"}, "largest_force_left_eV/Å": 0.01}, "electrons_in_r²SCAN": {"net_spin_μB": 0, "least_gap_within_one_spin_at_the_k_point_eV": 4.97, "energies_of_other_net_spins_above_it_unrelaxed_eV": {"2 μB": 5.1}}, "top_of_the_host's_phonon_bands_in_r²SCAN": "1104 cm⁻¹, from the force constants of a perfect cell of 180 sites. Those lack the long-range field of the longest longitudinal optical waves, which may lie higher, or in a gap. Without that field a gap among the optical bands can also close, and a mode in it then isn't listed.", "local_modes": [{"r²SCAN_wavenumber_cm⁻¹": 2035, "degeneracy": 1, "lies": "84% above the host's phonon bands", "motion": "It mainly stretches Si#2–H#1.", "shares_of_its_kinetic_energy": {"H#1": 0.98}, "moves_for_a_longest_of_1": {"H#1": "0.00 -0.86 -0.51"}, "changes_of_bonds_with_those_moves": {"H#1–Si#2": 1.02, "H#1–Zr#3": -0.96}, "direction_of_H#1's_move": "59° from the c axis", "isotopes_in_r²SCAN": [{"change": "D in place of H at H#1", "wavenumber_cm⁻¹": 1456, "shift_cm⁻¹": -578.3, "ratio_of_H's_to_D's": 1.397}], "anharmonic_in_r²SCAN": {"fundamental_cm⁻¹": "not given, as the stretch pulls on the neighbours too hard for one coordinate to describe it, which makes its harmonic value rough too", "change_in_Si#2–H#1_in_Å_and_energy_in_eV": ["-0.330 1.361", "-0.165 0.261", "0.000 0.000", "0.165 0.167", "0.330 0.571", "0.495 1.156"]}, "by_method_cm⁻¹": {"r²SCAN": 2035, "HSE06": 2045, "PBEsol": 1956, "RPBE": 2037}, "methods'_range_as_%_of_their_mean": 4.4}, {"r²SCAN_wavenumber_cm⁻¹": 782, "degeneracy": 1, "lies": "in the gap between the host's phonon bands, from 676 to 869 cm⁻¹", "motion": "H#1 moves across its bond to Si#2: a bend, or wag.", "shares_of_its_kinetic_energy": {"H#1": 0.88, "Si#2": 0.03}, "moves_for_a_longest_of_1": {"H#1": "1.00 0.00 0.00"}, "direction_of_H#1's_move": "90° from the c axis", "isotopes_in_r²SCAN": [{"change": "D in place of H at H#1", "no_value": "It then mixes with other modes, or no longer counts as local."}], "by_method_cm⁻¹": {"r²SCAN": 782, "HSE06": 774, "PBEsol": 704, "RPBE": 745}, "methods'_range_as_%_of_their_mean": 10.4}], "light_atoms_in_r²SCAN": [{"atom": "H#1", "neighbours_Å": {"Si#2": 1.524, "Zr#3": 2.324}, "angle_between_them_°": 160, "principal_axes": [{"axis": "0.00 0.86 0.51", "force_constant_eV/Å²": 15.0, "own_wavenumber_cm⁻¹": 2013, "quartiles_cm⁻¹": [2030, 2030, 2030]}, {"axis": "0.00 0.51 -0.86", "force_constant_eV/Å²": 3.41, "own_wavenumber_cm⁻¹": 959, "quartiles_cm⁻¹": [970, 1000, 1010]}, {"axis": "1.00 0.00 0.00", "force_constant_eV/Å²": 2.08, "own_wavenumber_cm⁻¹": 750, "quartiles_cm⁻¹": [780, 780, 780]}], "harmonic_zero_point_energy_saved_by_D_meV": 67}], "bonds_by_method_Å": {"H#1–Si#2": {"r²SCAN": 1.524, "HSE06": 1.524, "PBEsol": 1.544, "RPBE": 1.524}}, "host_crystal": {"primitive_cell_Å": ["3.3114 3.3114 2.9940", "-3.3114 -3.3114 2.9940", "3.3114 -3.3114 -2.9940"], "supercell_matrices": {"96 sites": [[2, 0, 0], [0, 2, 0], [0, 0, 2]]}}, "run_times": ["r²SCAN relaxation, force constants and local modes, in VASP, in the small cell (96 atoms): 1,806 s on 16 vCPUs (AMD EPYC).", "HSE06 relaxation and displacements, in VASP, in the small cell (96 atoms): 2,826 s on 32 vCPUs (AMD EPYC).", "PBEsol relaxation and displacements, in VASP, in the small cell (96 atoms): 649 s on 16 vCPUs (AMD EPYC).", "RPBE relaxation and displacements, in VASP, in the small cell (96 atoms): 404 s on 16 vCPUs (AMD EPYC).", "r²SCAN single point at another spin, in VASP, in the small cell (96 atoms): 419 s on 16 vCPUs (Intel Xeon)."]}